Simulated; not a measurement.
{"formula": "NaRaBS3", "space_group": "C2/m", "property": "band gap", "method": {"name": "HSE06, without phonons or spin–orbit coupling, but for the values that name the coupling", "program": "dft", "known_error": "In our tests on 150 semiconductors to which it gave 1 to 4 eV, HSE06 missed the measured gap by 0.3 eV on average, and was up to about 1 eV too narrow in ionic ones."}, "notes": ["HSE06's band edges were sought on its k-mesh, at points where the ground state's bands lie at or near their edges, and where its own levels pointed to a narrower gap. So a place that symmetry doesn't fix is usually taken from those bands, and is only rough.", "The change that spin–orbit coupling makes to the gap is from HSE06 made self-consistent with it.", "Coordinates of k are in the reciprocal axes of the conventional cell.", "The remaining notes are on the crystal's structure and ground state.", "Nearly all the compounds of Ra from which the hull is built are copies of like elements' compounds, so a missing competing phase is likelier than usual."], "values": {"band_gap_eV": 3.41, "gap_type": "indirect", "valence_top_at": "Γ", "conduction_bottom_at": "zone-boundary point k = (1, 0, −0.5)", "least_direct_gap_eV": 3.62, "least_direct_gap_at": "near k = (0.22, 0, −0.43)", "band_gap_with_spin_orbit_eV": 3.41, "least_direct_gap_with_spin_orbit_eV": 3.62}, "structure": {"cell": {"a": 11.763, "b": 6.817, "c": 7.344, "beta": 102.32}, "sites": [["Na", "2a", 0, 0, 0], ["Na", "2c", 0, 0, 0.5], ["Ra", "4i", 0.3367, 0, 0.2669], ["B", "4i", 0.3311, 0, 0.7476], ["S", "4i", 0.1929, 0, 0.8228], ["S", "8j", 0.1005, 0.2702, 0.2944]], "relaxed_in": "r²SCAN", "starting_structure": "a guess, made by putting other elements into another crystal's structure, with its cell estimated from like compounds, by learned potentials and a fit to DFT's volumes"}, "ground_state": {"method": "r²SCAN", "program": "dft", "energy_above_hull_meV_per_atom": 0, "band_gap_eV": 2.76, "band_gap_with_spin_orbit_eV": 2.76, "magnetic_order": "none"}, "run_times": {"this_property": ["HSE06 single point with band energies, 2 runs (12 atoms): 18 s (18 k-points, bands at 2 k-points) and 33 s (36 k-points, bands at 4 k-points) on 16 vCPUs (Intel Xeon).", "HSE06+SOC single point with band energies (12 atoms, 18 k-points, bands at 2 k-points): 8.6 min on 32 vCPUs (Intel Xeon).", "Together these used 4.8 vCPU-hours."]}}